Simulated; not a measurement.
{"formula": "MgCd3O4", "space_group": "Cmmm", "property": "Bader charges", "method": {"name": "r²SCAN, with Bader's analysis of the density", "program": "our DFT code", "known_error": "In our tests on over 100 crystals, our DFT code's and VASP's mean charges of an element differed by 0.01 e in the median, and by about 0.3 e at most, in perchlorates, where our DFT code's match a calculation with all the electrons."}, "notes": ["Sites are numbered by element in the order of the structure's list, and are given only where an element's atoms differ by 0.05 e or more.", "A Bader charge is not an oxidation state: in a salt it's usually smaller, and in an alloy it also counts how the atoms share the space.", "Our own script averages the atoms' charges, and gives any maximum of the density on a bond between two like atoms of a non-metal or metalloid to those atoms.", "The remaining notes are on the crystal's structure and ground state.", "The gap of an oxide of Zn, Cd, In or tetravalent Sn in r²SCAN is often half the real one."], "caution": "The crystal's structure or ground state is in some doubt; see the notes after the results.", "values": {"mean_charges_e": {"Mg": 1.76, "Cd": 1.24, "O": -1.37}, "charges_of_unlike_sites_e": {"O1": -1.4, "O2": -1.33}, "mean_basin_volumes_Å3": {"Mg": 5.0, "Cd": 13.6, "O": 13.0}}, "structure": {"cell": {"a": 6.524, "b": 9.219, "c": 3.245}, "sites": [["Mg", "2a", 0, 0, 0], ["Cd", "2b", 0.5, 0, 0], ["Cd", "4f", 0.25, 0.25, 0.5], ["O", "4h", 0.2318, 0, 0.5], ["O", "4i", 0, 0.237, 0]], "relaxed_in": "r²SCAN", "starting_structure": "a guess, made by putting other elements into another crystal's structure, and relaxing or resizing it with learned potentials"}, "ground_state": {"method": "r²SCAN", "program": "our DFT code", "energy_above_hull_meV_per_atom": 61, "magnetic_order": "none"}, "notes_on_the_results": {"notes": ["The remaining notes are on the crystal's structure and ground state.", "Learned potentials relaxed some other structures of this formula and put them higher, and DFT didn't calculate them, so one may still be lower."]}, "run_times": {"this_property": ["Our DFT code, r²SCAN single point with Bader charges (8 atoms, 384 k-points): 7 s on 4 vCPUs (AMD EPYC)."]}}